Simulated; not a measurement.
{"material": "Fm-3m Rh(111) on P4₂/mnm PbO₂(100)", "family": "metals on semiconductors and insulators", "design": {"substrate": "PbO2", "film": "Rh", "fit": 1}, "method": "Our DFT code. r²SCAN+rVV10 with PAW at 480 eV and a dipole correction, on two stoichiometric slabs that meet at one interface, in vacuum. A metal's slab is about 12 Å thick, and another's about 18 to 22 Å, or less in the densest crystals. The learned potential PET-MAD, with D3, thins the strained film, relaxes each slab's far face, and searches the placings of a few stored endings. It moves a magnetic metal, and some other magnets, only as a whole, and those thin as a usual metal does. For up to three pairs of endings, DFT then relaxes up to 6 Å on each side of the interface, with the rest of the film rigid, and the same atoms of each slab alone. The values are those of the pair with the highest work of separation less the cost of its two cuts, which is the potential's less what the bare slabs gain in DFT. Band edges are the unstrained bulk crystals' in HSE06, plus spin–orbit shifts from r²SCAN in VASP where an element is as heavy as Cu (in a magnet, only with Se, Br, Te or I). They are lined up by the atoms' potentials in each slab's middle, and followed to the interface along any field there. Where a metal's carriers enter r²SCAN's own bands, they are read just behind the relaxed atoms. The crystals were relaxed once beforehand in VASP's r²SCAN+rVV10, and PET-MAD ranked their faces.", "check_against_measurements": {"summary": "The barriers were compared with published measurements on 249 pairs, whatever face was measured and with a pair's two barriers related by its measured gap, and were 0.45 eV off for electrons and 0.53 for holes (root mean square), with the largest misses on wide gaps. Their differences between two substrates under one metal beat predicting none, though for electrons only narrowly without the gaps of over 5 eV, but those between two metals on one substrate didn't: they were 0.44 eV off against 0.38, though 70% of those measured at 0.2 eV or more had the right sign. The works were compared with those of 62 pairs, mostly from liquid drops on ceramics or glass and then raised by 28% (the median by which the solid metals' calculated surface energies exceed their liquids' measured surface tensions), and were 0.76 J/m² too high on average, most of all on nitrides, SiC and diamond, and their differences were worse than predicting none (1.04 against 0.54 J/m²). The dipole is unchecked. Where two metals' barriers were calculated to differ by 0.65 eV or more, the measured difference was typically a third of that, so a ranking of metals is the calculation's, and may not hold in real contacts. The 25 electron barriers that were calculated at 0.6 eV or less, with 1.5 eV or more for holes, were 0.5 eV too low on average. About a fifth of the library was added after this comparison: most of its magnets, ordered alloys and semimetals, every crystal of over 24 atoms, and those with Pr, Nd or a noble gas. Eleven electron barriers with those metals, seven of them Cr's, were then 0.77 eV off, or 0.43 without Cr on BN, which was 2.2 eV too low. Three more were stopped unfinished.", "properties": {"electron barrier": {"bar": "missed, with an error in a change of substrate of 0.63 eV, against a bar of 0.40 and 1.31 for predicting no change", "least_change_taken_as_resolved": "0.65 eV"}, "hole barrier": {"bar": "missed, with an error in a change of substrate of 0.80 eV, against a bar of 0.40 and 1.71 for predicting no change", "least_change_taken_as_resolved": "0.8 eV"}}, "failed": {"a barrier's change between two metals on one substrate": "an error of 0.44 eV, against a bar of 0.40 and 0.38 for predicting no change", "work of separation": "an error in a change of 1.04 J/m², against a bar of 0.45 and 0.54 for predicting no change"}}, "known_limit": "Against measurements of liquid metals on crystals with a gap, this method's works of separation did worse than predicting no change. They are those of ideal, clean faces, and can be many times the measured ones, above all on diamond, SiC and nitrides.", "no_result": "PbO₂ has no gap in HSE06 with spin–orbit coupling.", "run_times": ["r²SCAN+rVV10 potentials and edges of a bulk crystal in our DFT code (6 atoms): 19 s on 16 vCPUs (Intel Xeon).", "HSE06 band edges of a bulk crystal in our DFT code (6 atoms): 9 s on 16 vCPUs (AMD EPYC).", "structure search with the learned potential PET-MAD and D3 (174 atoms): 314 s on 16 vCPUs (Intel Xeon)."]}